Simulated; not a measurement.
{"property": "nucleation of a metal on a surface: a small cluster, flat against heaped", "metal": "Co", "atoms": 2, "substrate": "β-Si₃N₄(10-10) with 4.5 NH₂ and 4.5 NH per nm²", "series": ["Co clusters on β-Si₃N₄(10-10) with 4.5 NH₂ and 4.5 NH per nm², by the number of atoms", "Clusters of 2 atoms on β-Si₃N₄(10-10) with 4.5 NH₂ and 4.5 NH per nm², by the metal", "Clusters of 2 Co atoms, by the substrate"], "slab": "The slab was cut from the bulk crystal, with six planes of Si. Its lowest layers are held at the bulk's places, and their cut bonds are capped with H. Its top was annealed with the learned potential PET-MAD-S 1.6, and r²SCAN+rVV10 then chose among several forms. Its cell has 120 atoms.", "method": "Plane-wave PAW DFT, with a dipole correction, a 2×2 k-mesh and 0.03 eV of Gaussian smearing, from which the energies are extrapolated to none. r²SCAN+rVV10 (cutoff 510 eV) chose the structures. PBEsol (510 eV) and rev-vdW-DF2 (510 eV) relaxed those again wherever they give a value, with no wider search. All are on r²SCAN+rVV10's lattice. HSE06+D3(BJ) (510 eV) gives single points on r²SCAN+rVV10's structures. In the DFT code each final energy had a search for lower electronic states with collinear spins, which doesn't try every magnetic order. There is no spin–orbit, zero-point or thermal term, and no vibrations were calculated. The free atom is in each method's lowest state, which needn't be the real atom's.", "search": "The learned potentials PET-MAD-S v1.6.0 and PET-OMat-S v1.0.0 (with D3) and a third one relaxed 350 random, grown and altered starts, and any that split or came within 4.3 Å of its periodic image was dropped. r²SCAN+rVV10 at 450 eV on a 1×1 k-mesh shifted off Γ began to relax 16 of their low structures, and went on with 6, of which 3 had the full settings. A potential also chose some of the relaxations' steps, but every structure here ends on DFT's own forces (at most 0.06 eV/Å, or 0.08 in the other relaxed methods).", "definitions": "A cluster is heaped if an atom sits on top of others, or stands over 1.2 Å above one and clearly further from the slab, so an upright one counts. Any other is called flat, and can be tilted, puckered or even three-dimensional. Either may be a saddle. One under which a bond of the slab has parted counts apart, as reacted. Reactions, alloying and defects weren't searched for. But for their difference, the energies are of the lower of flat and heaped, and a positive binding is a gain.", "known_errors": "This method missed our own marks against measurements. In r²SCAN+rVV10, dimers' binding on metals had a median error of 47% (0.09 eV; always guessing the measured median gives 34%), too strong in 6 of 14, with the right sign in 10 of 11 changes over 0.1 eV. Lone atoms' binding, nearly all on metals, had a median error of 26% (0.53 eV; always guessing the measured median gives 15%), too strong in 21 of 26, with the right sign in 48 of 62 changes over 0.1 eV. Whether the flat cluster of six is the lower gave the observed wetting in 50 of 59 pairs, and wrongly said 'wets' in 9 and 'does not wet' in 0, while guessing that metals alone are wetted gets 50. No nitride, silica or passivated face was among these. A search of twice the effort from another seed, on 25 random pairs of this sort, ended over 0.1 eV lower for 8 of 129 structures and as much higher for 1 (by at most 1.2 eV, or 11% of that one's binding against free atoms). It found 6 forms that the first hadn't, and missed 3. With a denser mesh (and a metal one layer thicker) or a wider sheet, the binding per atom of 12 clusters of four against free atoms moved by at most 0.09 eV (2%). Heaped less flat moved by at most 0.11 eV (10% of its mean size), but for one case whose new search missed the lowest heap, by 2.0 eV.", "doubts": ["Some of these results are doubtful; see the notes after them."], "energies_eV": {"heaped less flat, for the whole cluster (positive if flat is lower)": {"r²SCAN+rVV10": 0.09, "PBEsol": -0.35, "rev-vdW-DF2": -0.3, "HSE06+D3(BJ)": 0.13}, "binding per atom, against lone adatoms": {"r²SCAN+rVV10": 0.71, "PBEsol": 1.3, "rev-vdW-DF2": 1.09, "HSE06+D3(BJ)": 0.58}, "binding of the last atom, against a lone adatom": {"r²SCAN+rVV10": 1.41, "PBEsol": 2.61, "rev-vdW-DF2": 2.18, "HSE06+D3(BJ)": 1.16}, "energy per atom over the bulk metal": {"r²SCAN+rVV10": 2.81, "PBEsol": 3.24, "rev-vdW-DF2": 2.91}, "binding per atom, against free atoms": {"r²SCAN+rVV10": 2.08, "PBEsol": 2.58, "rev-vdW-DF2": 2.26, "HSE06+D3(BJ)": 1.65}}, "agreement_on_the_sign": {"heaped less flat, for the whole cluster (positive if flat is lower)": "the methods disagree", "binding per atom, against lone adatoms": "all 4 methods agree"}, "structures_in_r²SCAN+rVV10": {"surface_cell_ang": [[11.56, 0.0], [-1.57, 11.45]], "flat": {"shape": "a line", "raised_atoms": 0, "distances_between_neighbours_ang": [2.37], "each_atom's_nearest_in_the_slab_ang": ["N 2.22, H 2.48, H 2.50", "N 2.18, H 2.33, H 2.34"], "heights_over_the_clean_slab's_highest_atom_but_H_ang": [0.34, 0.49], "largest_move_of_a_slab_atom_but_H_ang": 0.69, "bader_charge_e": 0.06, "atoms'_Hirshfeld_moments_muB": [2.0, 2.0], "moment_of_the_cell_muB": 4.0, "highest_filled_and_lowest_empty_level_on_the_mesh_from_the_vacuum_eV": [-2.98, -1.32], "binding_within_the_cluster_lifted_off_and_frozen_eV": 1.9, "binding_of_that_frozen_cluster_to_the_slab_eV": 2.27, "distance_to_its_periodic_image_ang": 10.1, "atoms_from_its_middle_ang": ["Co 0.78 0.89 -0.07", "Co -0.78 -0.89 0.07"], "nearest_slab_atoms_ang": ["N -2.21 -2.47 -0.37", "N 2.18 2.58 -0.38", "H 0.72 -0.98 -1.71", "H -1.07 0.59 -1.73", "H 1.58 3.33 -0.02", "H -1.83 -3.33 0.04", "H -3.11 -2.25 0.07", "H 3.02 2.54 0.18", "H 3.61 0.38 -0.09", "N 1.44 1.77 -2.87", "N 0.95 -1.03 -2.71", "Si -2.44 -2.71 -2.11", "N -1.26 0.90 -2.70", "Si 2.48 2.91 -2.11", "H -4.10 -0.44 0.08"]}, "heaped": {"shape": "a line", "raised_atoms": 1, "distances_between_neighbours_ang": [2.18], "each_atom's_nearest_in_the_slab_ang": ["H 2.79, H 2.98, H 3.04", "N 2.06, N 2.14, H 2.35"], "heights_over_the_clean_slab's_highest_atom_but_H_ang": [1.22, -0.72], "largest_move_of_a_slab_atom_but_H_ang": 0.14, "bader_charge_e": -0.01, "atoms'_Hirshfeld_moments_muB": [2.2, 1.9], "moment_of_the_cell_muB": 4.0, "highest_filled_and_lowest_empty_level_on_the_mesh_from_the_vacuum_eV": [-2.83, -1.45], "binding_within_the_cluster_lifted_off_and_frozen_eV": 2.01, "binding_of_that_frozen_cluster_to_the_slab_eV": 2.07, "distance_to_its_periodic_image_ang": 10.8, "atoms_from_its_middle_ang": ["Co -0.48 0.16 0.97", "Co 0.48 -0.16 -0.97"], "nearest_slab_atoms_ang": ["N 1.61 -1.03 -2.45", "N -0.60 0.90 -2.49", "H -1.19 1.30 -1.76", "H 2.26 -1.66 -1.96", "H -1.18 -2.43 0.22", "H -3.24 -0.67 0.23", "N 2.06 1.78 -2.69", "Si 2.64 0.22 -3.15", "Si 0.44 2.14 -3.15", "Si 0.66 -2.09 -3.49", "Si -1.53 -0.18 -3.50", "H 2.08 2.44 0.09"]}}, "states_in_HSE06+D3(BJ)": {"flat": {"moment_of_the_cell_muB": 4.0, "highest_filled_and_lowest_empty_level_on_the_mesh_from_the_vacuum_eV": [-3.52, -1.12]}, "heaped": {"moment_of_the_cell_muB": 4.0, "highest_filled_and_lowest_empty_level_on_the_mesh_from_the_vacuum_eV": [-3.47, -1.25]}, "clean slab": {"band_edges_from_the_vacuum_on_a_2x2_mesh_through_Gamma_eV": [-5.44, -0.76]}, "D3's_part_of_heaped_less_flat_which_can_jump_with_coordination_eV": 0.0}, "lone_adatom": {"binding_against_the_free_atom_eV": {"r²SCAN+rVV10": 1.38, "PBEsol": 1.28, "rev-vdW-DF2": 1.17, "HSE06+D3(BJ)": 1.07}, "in_r²SCAN+rVV10": {"each_atom's_nearest_in_the_slab_ang": ["N 2.03"], "heights_over_the_clean_slab's_highest_atom_but_H_ang": [0.7], "largest_move_of_a_slab_atom_but_H_ang": 0.32, "bader_charge_e": -0.03, "atoms'_Hirshfeld_moments_muB": [2.8], "moment_of_the_cell_muB": 3.0, "highest_filled_and_lowest_empty_level_on_the_mesh_from_the_vacuum_eV": [-3.72, -1.8]}}, "free_atom's_unpaired_electrons": {"r²SCAN+rVV10": 3.0, "PBEsol": 3.0, "rev-vdW-DF2": 3.0, "HSE06+D3(BJ)": 3.0}, "bulk_metal_cohesive_energy_eV": {"r²SCAN+rVV10": 4.89, "PBEsol": 5.82, "rev-vdW-DF2": 5.17}, "fcc_Co_over_the_hcp_that_is_the_reference_eV": {"r²SCAN+rVV10": -0.04, "PBEsol": 0.02, "rev-vdW-DF2": 0.02}, "clean_slab_in_r²SCAN+rVV10": {"band_edges_from_the_vacuum_on_a_2x2_mesh_through_Gamma_eV": [-4.8, -0.71]}, "notes_on_the_results": {"doubts": ["Under the lone adatom, a slab atom over 4.5 Å away moved by 1.2 Å, so its energy may include a change of the surface itself.", "Under the flat cluster, a slab atom over 4.5 Å away moved by 1.1 Å, so its energy may include a change of the surface itself.", "An atom of the heaped cluster lies 0.7 Å below the slab's highest atom but H, and so in the surface or a hollow of it."]}, "run_times": ["relaxations with a learned potential, and not DFT, 6 runs (121 to 122 atoms): 1 to 17 s each on one shared H100.", "search for a cluster's structures on the learned potential PET-MAD-S v1.6.0, 2 runs (121 to 122 atoms): 797 to 1,056 s each on 8 vCPUs (AMD EPYC).", "search for a cluster's structures on the learned potential PET-OMat-S v1.0.0, 2 runs (121 to 122 atoms): 864 to 1,008 s each on 8 vCPUs (AMD EPYC).", "r²SCAN+rVV10 points of a first look at a cluster, in the DFT code, 13 runs (121 to 122 atoms): 270 to 1,535 s each on 8 vCPUs (AMD EPYC, AMD EPYC 9755, Intel Xeon).", "r²SCAN+rVV10 points of a first look at a cluster (first steps chosen on PET-MAD-S v1.6.0, corrected to them), in the DFT code, 5 runs (121 to 122 atoms): 141 to 478 s each on 8 vCPUs (AMD EPYC, AMD EPYC 9755, Intel Xeon).", "r²SCAN+rVV10 points of a first look at a cluster (first steps chosen on PET-OMat-S v1.0.0, corrected to them), in the DFT code, 6 runs (121 to 122 atoms): 225 to 575 s each on 8 vCPUs (AMD EPYC 9755, Intel Xeon).", "r²SCAN+rVV10 points that relax a cluster, in the DFT code, 8 runs (121 to 122 atoms): 256 to 1,170 s each on 8 vCPUs (AMD EPYC 9755, Intel Xeon).", "r²SCAN+rVV10 points that relax a cluster (first steps chosen on PET-OMat-S v1.0.0, corrected to them), in the DFT code, 2 runs (122 atoms): 366 to 915 s each on 8 vCPUs (AMD EPYC 9755).", "r²SCAN+rVV10 points that relax a cluster, with the search for lower states, in the DFT code, 5 runs (121 to 122 atoms): 828 to 1,666 s each on 16 vCPUs (AMD EPYC, Intel Xeon).", "PBEsol points that relax a cluster, with the search for lower states, in the DFT code, 3 runs (121 to 122 atoms): 776 to 1,113 s each on 16 vCPUs (AMD EPYC 9755, Intel Xeon).", "rev-vdW-DF2 points that relax a cluster, with the search for lower states, in the DFT code, 3 runs (121 to 122 atoms): 780 to 1,916 s each on 16 vCPUs (Intel Xeon).", "HSE06+D3(BJ) single point of a cluster on its slab, with the search for lower states, in the DFT code, 3 runs (121 to 122 atoms): 2,653 to 4,713 s each on 32 vCPUs (AMD EPYC, AMD EPYC 9755, Intel Xeon).", "r²SCAN+rVV10 single points of a cluster lifted off its slab, with the search for lower states, in the DFT code, 2 runs (2 atoms): 210 to 231 s each on 8 vCPUs (AMD EPYC 9755).", "r²SCAN+rVV10 relaxation of a clean slab (120 atoms): 208 s on 16 vCPUs (Intel Xeon).", "test of whether clusters break a slab's bonds, on the learned potential PET-MAD-S v1.6.0 (124 atoms): 269 s on 4 vCPUs (Intel Xeon).", "test of whether clusters break a slab's bonds, on the learned potential PET-OMat-S v1.0.0 (124 atoms): 218 s on 4 vCPUs (Intel Xeon).", "drawing of a cluster's random starts, 14 runs (121 to 126 atoms): 2 to 4 s each on 4 vCPUs (AMD EPYC, Intel Xeon).", "PBEsol relaxation of a clean slab, 2 runs (120 atoms): 81 to 234 s each on 16 vCPUs (Intel Xeon).", "rev-vdW-DF2 relaxation of a clean slab, 2 runs (120 atoms): 147 to 148 s each on 16 vCPUs (AMD EPYC, Intel Xeon).", "r²SCAN+rVV10 single point of a clean slab, with the search for lower states, in the DFT code (120 atoms): 169 s on 16 vCPUs (Intel Xeon).", "r²SCAN+rVV10 states of a free atom in the DFT code (1 atoms): 152 s on 8 vCPUs (AMD EPYC).", "r²SCAN+rVV10 relaxation of a bulk metal in the DFT code, 2 runs (1 to 2 atoms): 13 to 14 s each on 8 vCPUs (AMD EPYC).", "r²SCAN+rVV10 single point of a clean slab, for its band edges, in the DFT code (120 atoms): 8 s on one H200.", "PBEsol single point of a clean slab, with the search for lower states, in the DFT code (120 atoms): 57 s on 16 vCPUs (AMD EPYC).", "PBEsol states of a free atom in the DFT code (1 atoms): 52 s on 8 vCPUs (AMD EPYC).", "PBEsol relaxation of a bulk metal in the DFT code, 2 runs (1 to 2 atoms): 7 to 13 s each on 8 vCPUs (AMD EPYC).", "rev-vdW-DF2 single point of a clean slab, with the search for lower states, in the DFT code (120 atoms): 72 s on 16 vCPUs (AMD EPYC).", "rev-vdW-DF2 states of a free atom in the DFT code (1 atoms): 67 s on 8 vCPUs (AMD EPYC).", "rev-vdW-DF2 relaxation of a bulk metal in the DFT code, 2 runs (1 to 2 atoms): 10 to 15 s each on 8 vCPUs (AMD EPYC).", "HSE06+D3(BJ) single point of a clean slab, with the search for lower states, in the DFT code (120 atoms): 41 s on one H200.", "HSE06+D3(BJ) states of a free atom in the DFT code (1 atoms): 136 s on 8 vCPUs (AMD EPYC).", "HSE06+D3(BJ) single point of a clean slab, for its band edges, in the DFT code (120 atoms): 10 s on one H200."]}